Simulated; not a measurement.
{"formula": "Gd2Ru2Ir3B4", "space_group": "Fmmm", "property": "magnetic ground state among collinear orders", "method": {"name": "r²SCAN", "program": "dft", "known_error": "On compounds whose moments are Gd's in our tests, it told rightly whether a magnet has a net moment or is an antiferromagnet in 74 of 88, and gave a net moment to 14 of the 68 antiferromagnets. Its competing phases and elements may have used any of our builds. Put on one zero, their energies agreed within 0.13 meV per atom in nine of ten, but about one magnetic run in fifty ended in another state."}, "notes": ["The moments are spins alone, and a site's is that within a sphere whose radius is about 0.4 of its atom's shortest bond.", "A label such as Ir1 counts that element's sites, in the structure's order.", "The values with spin–orbit coupling rest on a further run, with no atom moved and the spins started along c. All the others leave it out.", "The polarisation is averaged over about 0.1 eV.", "r²SCAN can choose the wrong magnetic order in a metal."], "caution": "Some of these results are doubtful; see the notes after them.", "values": {"magnetic_order": "ferromagnetic", "kind_of_order_is_decided_in_this_method": true, "net_moment_μB_per_formula_unit": 13.69, "magnetisation_T": 1.05, "site_moments_μB": {"Gd": 7.09, "Ru": -0.26, "Ir1": -0.05}, "spin_polarisation_at_fermi_level_percent": 45, "with_spin_orbit": {"sizes_of_spin_moments_μB": {"Gd": 7.06, "Ru": 0.21}, "net_spin_moment_μB_per_formula_unit": 13.79}, "without_it_on_the_same_k_points": {"sizes_of_spin_moments_μB": {"Gd": 7.09, "Ru": 0.22}, "net_spin_moment_μB_per_formula_unit": 13.81}, "list_of_orders": [{"order": "parallel spins", "energy_meV_per_magnetic_atom": 0}, {"order": "spins opposed in none of the Gd–Gd pairs at 3.18 Å, all at 3.75 Å and half at 5.48 Å", "energy_meV_per_magnetic_atom": 4.9}, {"order": "spins opposed in none of the Gd–Gd pairs at 3.18 Å, none at 3.75 Å and 1/4 at 5.48 Å", "energy_meV_per_magnetic_atom": 13.7}, {"order": "spins opposed in none of the Gd–Gd pairs at 3.18 Å, all at 3.75 Å and none at 5.48 Å", "energy_meV_per_magnetic_atom": 18.3}, {"order": "spins opposed in all of the Gd–Gd pairs at 3.18 Å, none at 3.75 Å and none at 5.48 Å", "energy_meV_per_magnetic_atom": 19.8}]}, "structure": {"cell": {"a": 5.474, "b": 9.687, "c": 11.487}, "sites": [["Gd", "8i", 0, 0, 0.3616], ["Ru", "8e", 0.25, 0.25, 0], ["Ir", "4a", 0, 0, 0], ["Ir", "8f", 0.25, 0.25, 0.25], ["B", "16m", 0, 0.1606, 0.1304]], "relaxed_in": "r²SCAN", "starting_structure": "a guess, made by putting other elements into another crystal's structure, and relaxing or resizing it with learned potentials"}, "ground_state": {"method": "r²SCAN", "program": "dft", "energy_above_hull_meV_per_atom": 0}, "notes_on_the_results": {"notes": ["By their coarse meshes of k-points, the list's energies can be several meV off.", "The opposed moments on Ru are too small to count in the order's name, and over 0.5 μB they would make it ferrimagnetic.", "This is the lowest state found from 11 collinear starts. The list's distances and energies, per Gd, are from rougher runs with fewer k-points, on the structure relaxed from parallel spins. With the full k-points, and relaxed only where that promised a gain, the best other state lies 6.4 meV per Gd higher. The list leaves out further states, from +20 up."]}}